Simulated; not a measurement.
{"formula": "Ce4NSe3Cl3", "space_group": "P6_3mc", "property": "a calculation that gave no result", "of": {"calculation": "relaxation and ground state"}, "method": {"name": "r²SCAN+rVV10", "program": "dft"}, "structure": {"cell": {"a": 9.434, "c": 7.212}, "sites": [["Ce", "2b", "1/3", "2/3", 0], ["Ce", "6c", 0.2003, 0.7997, 0.432], ["N", "2b", "1/3", "2/3", 0.3328], ["Se", "6c", 0.4706, 0.5294, 0.7245], ["Cl", "6c", 0.1289, 0.8711, 0.0547]], "relaxed_in": null, "starting_structure": "a guess, made by putting other elements into another crystal's structure, and relaxing or resizing it with learned potentials"}, "notes_on_the_results": {"notes": ["It was stopped before it finished."]}, "run_times": {"relaxation_and_ground_state": ["The learned potential PET-MAD, first guess at the structure, which DFT may not use (22 atoms): 10 s on 4 vCPUs (AMD EPYC).", "r²SCAN+rVV10 single point, 2 runs (22 atoms, 36 k-points, spin-polarised): 16 min (light settings) and 17 min on 4 vCPUs (Intel Xeon).", "r²SCAN+rVV10 single point, 32 runs (spin-polarised): from 3.4 min to 47 min (both of those: 22 atoms, 80 k-points, light settings) on 16 vCPUs, summing to 9.2 h.", "r²SCAN+rVV10 single point, 4 runs (spin-polarised): from 53 min (44 atoms, 40 k-points, light settings) to 4.2 h (44 atoms, 108 k-points) on 32 vCPUs (Intel Xeon), summing to 10 h.", "r²SCAN+rVV10 relaxation, 4 runs (22 atoms, spin-polarised): from 11 min (96 k-points, 7 steps) to 1.7 h (32 k-points, 18 steps) on 16 vCPUs, summing to 2.3 h.", "r²SCAN+rVV10 relaxation, 3 runs (spin-polarised): from 57 min (22 atoms, 36 k-points, 7 steps) to 4.6 h (44 atoms, 18 k-points, 2 steps) on 32 vCPUs (Intel Xeon), summing to 9.2 h.", "r²SCAN+rVV10 single point (22 atoms, 80 k-points, light settings): 82 s on 4 vCPUs (Intel Xeon).", "r²SCAN+rVV10 single point, 10 runs (spin-polarised): from 92 s (22 atoms, 36 k-points, light settings) to 66 min (44 atoms, 108 k-points) on 16 vCPUs, summing to 2.3 h.", "r²SCAN+rVV10 single point, with its SCF unconverged, 5 runs (spin-polarised): from 18 min (22 atoms, 80 k-points) to 2.9 h (44 atoms, 108 k-points) on 16 vCPUs (Intel Xeon), summing to 6.9 h.", "r²SCAN+rVV10 relaxation, with its SCF unconverged, 4 runs (spin-polarised): from 8.9 min (22 atoms, 32 k-points) to 39 min (44 atoms, 18 k-points) on 16 vCPUs (Intel Xeon), summing to 81 min.", "r²SCAN+rVV10 relaxation, 2 runs (44 atoms, 108 k-points, spin-polarised): 20 min (2 steps) and 39 min (8 steps) on 32 vCPUs (Intel Xeon).", "r²SCAN+rVV10 relaxation (44 atoms, 18 k-points, spin-polarised, 11 steps): 38 min on 16 vCPUs (Intel Xeon).", "Together these used 1013 vCPU-hours."]}}